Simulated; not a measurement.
{"formula": "Fr2AcAgCl6", "space_group": "Fm-3m", "property": "Bader charges", "method": {"name": "r²SCAN+rVV10, with Bader's analysis of the density", "program": "our DFT code", "known_error": "In our tests on over 100 crystals, our DFT code's and VASP's mean charges of an element differed by 0.01 e in the median, and by about 0.3 e at most, in perchlorates, where our DFT code's match a calculation with all the electrons."}, "notes": ["A Bader charge is not an oxidation state: in a salt it's usually smaller, and in an alloy it also counts how the atoms share the space.", "Our own script averages the atoms' charges, and gives any maximum of the density on a bond between two like atoms of a non-metal or metalloid to those atoms.", "The values leave out spin–orbit coupling.", "The remaining notes are on the crystal's structure and ground state.", "Nearly all the compounds of Fr from which the hull is built are copies of like elements' compounds, so a missing competing phase is likelier than usual.", "r²SCAN+rVV10 puts Cu's and Ag's filled d levels too high, so such a compound's gap is typically 1 to 2 eV too narrow, and can close."], "values": {"mean_charges_e": {"Fr": 0.89, "Ag": 0.64, "Ac": 2.21, "Cl": -0.77}, "mean_basin_volumes_Å3": {"Fr": 45.5, "Ag": 18.6, "Ac": 23.6, "Cl": 34.2}}, "structure": {"cell": {"a": 11.074}, "sites": [["Fr", "8c", 0.25, 0.25, 0.25], ["Ag", "4a", 0, 0, 0], ["Ac", "4b", 0.5, 0.5, 0.5], ["Cl", "24e", 0.2435, 0, 0]], "relaxed_in": "r²SCAN+rVV10", "starting_structure": "a guess, made by putting other elements into another crystal's structure, with its cell estimated from like compounds, by learned potentials and a fit to DFT's volumes"}, "ground_state": {"method": "r²SCAN+rVV10", "program": "our DFT code", "energy_above_hull_meV_per_atom": 40, "magnetic_order": "none"}, "run_times": {"this_property": ["Our DFT code, r²SCAN+rVV10 single point with Bader charges (10 atoms, 5×5×5 k-mesh): 39 s on 4 vCPUs (Intel Xeon)."]}}